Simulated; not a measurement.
{"series": "Local modes of N_O–H_i in α-quartz SiO₂, by charge", "what_changes": "the charge", "about": "These values are gathered from the members' own records, and the series may have further members that aren't given here. A pair of members is compared in the methods that have both. The methods disagree on it if two put it in opposite orders, each by more than any stated margin, and it's otherwise too close to tell if one is within that margin. Signs are counted likewise. A percentage is null where the mean size is within the margin. Agreement between methods doesn't show that they're right.", "quantities": [{"quantity": "the harmonic wavenumber of the highest local vibrational mode of the defect's light atoms and their neighbours, in cm⁻¹", "methods_and_checks": ["Plane-wave PAW DFT in VASP, by finite displacements, in cells of 64 to 224 sites. Each method relaxes the defect itself, on one fixed lattice. A mode counts as local only outside the host's phonon bands, so a defect with none may still vibrate faster than one whose mode lies in a gap between them. Another method's value is for the mode that is highest in r²SCAN, though it may not be that method's own highest. It's r²SCAN's value times their ratio, which may be from a smaller cell or fewer k-points. A small v is a vacancy. For modes of H, r²SCAN passed a check against 43 measured lines, mostly stretches, in Si, Ge, III–V and II–VI compounds and oxides. Taking the anharmonic fundamental where one is given, it was 3.3% off on average and 12% at worst, and its changes between defects in one host were 15% off, with the right sign in all 61 that were over 3%. Ten of those stretches have only a harmonic value, which was 5% too high on average. With the same anharmonic shifts, HSE06 was about 4% off (mostly too high), PBEsol 6% (mostly too low) and RPBE 3%."], "members": [{"member": "0", "note": "In r²SCAN it lies 185% above the host's phonon bands. The light atom with the largest share is H (94%), which is nearest to N at 1.02 Å.", "r²SCAN": 3494.0, "HSE06": 3540.0, "PBEsol": 3383.0, "RPBE": 3460.0}, {"member": "+1", "note": "In r²SCAN it lies 172% above the host's phonon bands. The light atom with the largest share is H (93%), which is nearest to N at 1.03 Å.", "r²SCAN": 3329.0, "HSE06": 3352.0, "PBEsol": 3212.0, "RPBE": 3323.0}], "agreement": {"margin": 10.0, "all methods": {"on_each_member's_sign": {"agree": 2, "disagree": 0}, "on_each_pair's_order": {"agree": 1, "disagree": 0}}, "HSE06 against r²SCAN": {"on_each_member's_sign": {"agree": 2, "disagree": 0}, "on_each_pair's_order": {"agree": 1, "disagree": 0}, "mean_difference": 34.5, "mean_absolute_difference_as_percent_of_the_mean_size": 1.0, "mean_absolute_difference_in_changes_between_members_as_percent_of_their_mean_size": 13.9}, "PBEsol against r²SCAN": {"on_each_member's_sign": {"agree": 2, "disagree": 0}, "on_each_pair's_order": {"agree": 1, "disagree": 0}, "mean_difference": -114.0, "mean_absolute_difference_as_percent_of_the_mean_size": 3.3, "mean_absolute_difference_in_changes_between_members_as_percent_of_their_mean_size": 3.6}, "RPBE against r²SCAN": {"on_each_member's_sign": {"agree": 2, "disagree": 0}, "on_each_pair's_order": {"agree": 1, "disagree": 0}, "mean_difference": -20.0, "mean_absolute_difference_as_percent_of_the_mean_size": 0.6, "mean_absolute_difference_in_changes_between_members_as_percent_of_their_mean_size": 17.0}}}]}